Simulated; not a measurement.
{"material": "P3₁21 Te(10-10) on R-3c LaAlO₃(11-20)", "family": "junctions of semiconductors and insulators", "design": {"substrate": "LaAlO3", "film": "Te", "fit": 1}, "method": "One abrupt interface between two stoichiometric slabs in vacuum, at 0 K, with the film strained to the substrate. Indices are on the axes of each space group's standard setting. Each crystal was relaxed beforehand in r²SCAN+rVV10 in VASP. The learned potential PET-MAD ranked its faces and endings, and with D3 chose the arrangement, and but for magnetic metals and some other magnets set the film's thinning and inner displacements and each slab's far face, which DFT holds as they are. r²SCAN+rVV10 in our DFT code (PAW, 480 eV, dipole correction) relaxed up to 6 Å on each side of the interface, and the same atoms of each slab alone, for up to three pairs of endings. The values are those of the pair with the highest work of separation less the cost of its two cuts, which is the potential's less what the bare slabs gain in DFT. Band edges are those of the unstrained bulk crystals in HSE06, plus any spin–orbit shift from r²SCAN in VASP, lined up by the atoms' potentials in each slab's middle, and followed to the interface along any field there.", "check_against_measurements": {"summary": "The valence offsets were compared with published measurements on 103 pairs, whatever face was measured, and the conduction offsets on 40, many of them derived from measured gaps. They were 0.91 and 0.93 eV off (root mean square). Half of the valence offsets were within 0.38 eV, but 19 missed by over 1 eV, and the worst by 3.9 eV. Sorted afterwards, those with a face that is said to be made neutral by a partly filled plane, or with a warning of a field, did no better than predicting no change, and those with a gap of over 6 eV were about 1.2 eV off. The work and the dipole are unchecked. About a fifth of the library was added after this comparison: most of its magnets, ordered alloys and semimetals, every crystal of over 24 atoms, and those with Pr, Nd or a noble gas.", "properties": {"valence offset": {"bar": "missed, with a mean error in a change of 0.92 eV, against a bar of 0.35 and 1.76 for predicting no change", "least_change_taken_as_resolved": "0.95 eV"}, "conduction offset": {"bar": "missed, with a mean error in a change of 0.70 eV, against a bar of 0.35 and 1.42 for predicting no change", "least_change_taken_as_resolved": "0.95 eV"}}}, "warnings": ["Nothing tests how far the two crystals would react in time, or whether this interface could be grown. Other faces, endings or oxygen contents can give very different values."], "caution": "Some of these results are doubtful; see the notes after them.", "substrate": {"formula": "LaAlO3", "space_group": "R-3c", "lattice_lengths_A": [5.35, 5.35, 13.066], "face": "(11-20)", "cells_in_the_ending": 1, "outer_planes_before_relaxing": "O₂, La₂Al₂O at 1.2 Å, O at 1.4 Å, O₄ at 2.6 Å (the cut goes through a plane of O₄, and leaves it partly filled, with O₂)", "on_the_relaxed_bare_face": "each element's outermost atom lies at a depth of 0.0 Å for O, 0.9 Å for La and 1.1 Å for Al", "hse06_gap_eV": 5.24, "r2scan_rvv10_gap_without_spin_orbit_coupling_eV": 4.34, "spin_orbit_coupling_included": true, "bare_ionisation_energy_eV": 7.54, "bare_electron_affinity_eV": 2.3}, "film": {"formula": "Te", "space_group": "P3_121", "lattice_lengths_A": [4.467, 4.467, 5.95], "face": "(10-10)", "cells_in_the_ending": 1, "outer_planes_before_relaxing": "Te, Te at 1.0 Å, Te at 2.1 Å", "note": "The lattice lengths are the unstrained crystal's, and the bare levels the strained film's.", "hse06_gap_eV": 0.41, "r2scan_rvv10_gap_without_spin_orbit_coupling_eV": 0.34, "spin_orbit_coupling_included": true, "bare_ionisation_energy_eV": 4.73, "bare_electron_affinity_eV": 4.32}, "fit": "3 cells of Te(10-10) on 2 of LaAlO₃(11-20), with [1-21-3] along [2-201], in 80.7 Å² and 194 atoms; the film is strained by +3.5% and −2.2% in the plane and −1.7% along its normal", "values": {"valence_offset_eV": 2.65, "conduction_offset_eV": -2.18, "work_of_separation_J_per_m2": 0.38, "shortest_distance_across_A": 2.91, "interface_dipole_eV": -0.16, "alignment": "straddling (type I), with the lower conduction edge in Te and the higher valence edge in Te"}, "standard_errors": {}, "definitions": {"valence_offset_eV": "The film's valence edge less the substrate's.", "conduction_offset_eV": "The film's conduction edge less the substrate's.", "work_of_separation_J_per_m2": "The energy to part the interface into two relaxed slabs, with the film still strained.", "shortest_distance_across_A": "The shortest distance between an atom of the substrate and one of the film.", "interface_dipole_eV": "How far joining raises the film's levels against the substrate's, from where a common vacuum level puts them."}, "search": ["the learned potential PET-MAD, with D3's dispersion, relaxed 32 placings of 3 pairs of endings, and has a work of separation of 0.46 J/m² for this one", "LaAlO₃ ends, before relaxing and in one cell of its face, in O₂, La₂Al₂O at 1.2 Å, O at 1.4 Å, O₄ at 2.6 Å (the cut goes through a plane of O₄, and leaves it partly filled, with O₂)", "Te ends, before relaxing and in one cell of its face, in Te, Te at 1.0 Å, Te at 2.1 Å", "Te is chiral, and the search may have laid it in either hand"], "other_endings": ["in the same DFT with LaAlO₃ ending in O₂, La₂Al₂O at 1.4 Å, O at 1.6 Å, O₄ at 2.8 Å (the cut goes through a plane of O₄, and leaves it partly filled, with O₂), which ranks 0.10 J/m² behind: valence offset +2.78 eV, conduction offset −2.06 eV, dipole −0.14 eV and work of separation 0.39 J/m², with a bare ionisation energy of 7.64 eV for LaAlO₃ and Te–O nearest across (its joined cell's furthest atom, of O, moved 0.56 Å)", "in the same DFT with LaAlO₃ ending in O₂, La₂Al₂O at 1.4 Å, O at 1.6 Å, O₄ at 2.8 Å (the cut goes through a plane of O₄, and leaves it partly filled, with O₂), which ranks 0.15 J/m² behind: valence offset +2.70 eV, conduction offset −2.13 eV, dipole −0.01 eV and work of separation 0.39 J/m², with a bare ionisation energy of 7.44 eV for LaAlO₃ and Te–O nearest across (its joined cell's furthest atom, of O, moved 0.50 Å)"], "bonding": "shortest distance across 2.91 Å (Te–O, the film's atom first); contacts within 1.17 times their covalent radii and 0.7 Å of both atoms' shortest: Te–La 2.5 per nm² at 3.40–3.53 Å", "structure": {"cell_A": [[-0.02, 7.558, 0.0], [-10.679, 0.0, 0.0], [0.0, 0.0, 56.0]], "symbols": "O O O La La Al Al O O O O O O La La Al Al O O O O O O La La Al Al O O O O O O La La Al Al O O O O O O La La Al Al O O O O O O La La Al Al O O O O O O La La Al Al O O O O O O La La Al Al O O O O O O La La Al Al O O O O O O La La Al Al O O O O O O La La Al Al O O O O O O La La Al Al O O O O O O La La Al Al O O O O O O La La Al Al O O O Te Te Te Te Te Te Te Te Te Te Te Te Te Te Te Te Te Te Te Te Te Te Te Te Te Te Te Te Te Te Te Te Te Te Te Te Te Te Te Te Te Te Te Te Te Te Te Te Te Te Te Te Te Te", "substrate_atoms": 140, "positions_from_the_learned_potential_A": [[-3.68, 3.76, 7.38], [-1.68, 0.02, 7.38], [-10.69, 5.67, 8.28], [-2.69, 5.67, 8.3], [-2.68, 1.89, 8.35], [-0.23, 7.54, 8.47], [-10.48, 3.8, 8.47], [-10.68, 1.89, 8.41], [-1.45, 3.82, 9.48], [-3.92, 7.51, 9.49], [-1.21, 7.5, 9.98], [-4.16, 3.83, 9.98], [-2.67, 1.89, 10.96], [-10.68, 1.89, 11.07], [-10.69, 5.67, 11.09], [-2.68, 3.77, 11.07], [-2.67, 0.01, 11.07], [-2.69, 5.67, 11.16], [-4.12, 0.08, 12.28], [-1.23, 3.7, 12.28], [-3.88, 3.69, 12.55], [-1.47, 0.09, 12.55], [-0.02, 5.67, 13.59], [-2.68, 5.67, 13.75], [-2.67, 1.89, 13.75], [-0.02, 7.56, 13.75], [-0.01, 3.78, 13.75], [-0.01, 1.89, 13.9], [-1.42, 3.89, 15.01], [-3.95, 7.45, 15.01], [-1.28, 7.45, 15.16], [-4.09, 3.89, 15.16], [-2.67, 1.89, 16.27], [-0.01, 1.89, 16.42], [-0.02, 5.67, 16.42], [-2.68, 3.78, 16.42], [-2.69, 7.56, 16.42], [-2.68, 5.67, 16.57], [-4.08, 0.11, 17.68], [-1.27, 3.67, 17.68], [-3.94, 3.67, 17.83], [-1.41, 0.11, 17.83], [-0.02, 5.67, 18.94], [-2.68, 5.67, 19.09], [-2.67, 1.89, 19.09], [-0.02, 7.56, 19.09], [-0.01, 3.78, 19.09], [-0.01, 1.89, 19.25], [-1.48, 3.87, 20.28], [-3.89, 7.47, 20.29], [-1.24, 7.48, 20.56], [-4.13, 3.86, 20.56], [-2.67, 1.89, 21.68], [-0.01, 1.89, 21.76], [-0.02, 5.67, 21.77], [-2.68, 3.79, 21.78], [-2.69, 7.55, 21.79], [-2.69, 5.67, 21.88], [-4.17, 0.05, 22.85], [-1.19, 3.75, 22.85], [-3.89, 3.73, 23.38], [-1.46, 0.04, 23.38], [-10.69, 5.67, 24.43], [-2.66, 5.65, 24.56], [-2.69, 1.89, 24.59], [-5.17, 7.56, 24.35], [-0.2, 3.77, 24.35], [-5.36, 1.87, 24.51], [-1.63, 3.76, 25.46], [-3.72, 7.51, 25.45], [-9.02, 3.76, 7.38], [-7.02, 0.02, 7.38], [-5.35, 5.67, 8.28], [-8.03, 5.67, 8.3], [-8.02, 1.89, 8.35], [-5.57, 7.54, 8.47], [-5.14, 3.8, 8.47], [-5.34, 1.89, 8.41], [-6.79, 3.82, 9.48], [-9.26, 7.51, 9.49], [-6.55, 7.5, 9.98], [-9.5, 3.83, 9.98], [-8.01, 1.89, 10.96], [-5.34, 1.89, 11.07], [-5.35, 5.67, 11.09], [-8.02, 3.77, 11.07], [-8.01, 0.01, 11.07], [-8.03, 5.67, 11.16], [-9.46, 0.08, 12.28], [-6.57, 3.7, 12.28], [-9.22, 3.69, 12.55], [-6.81, 0.09, 12.55], [-5.35, 5.67, 13.59], [-8.02, 5.67, 13.75], [-8.01, 1.89, 13.75], [-5.36, 7.56, 13.75], [-5.35, 3.78, 13.75], [-5.34, 1.89, 13.9], [-6.76, 3.89, 15.01], [-9.29, 7.45, 15.01], [-6.62, 7.45, 15.16], [-9.43, 3.89, 15.16], [-8.01, 1.89, 16.27], [-5.34, 1.89, 16.42], [-5.35, 5.67, 16.42], [-8.02, 3.78, 16.42], [-8.03, 7.56, 16.42], [-8.02, 5.67, 16.57], [-9.42, 0.11, 17.68], [-6.61, 3.67, 17.68], [-9.28, 3.67, 17.83], [-6.75, 0.11, 17.83], [-5.35, 5.67, 18.94], [-8.02, 5.67, 19.09], [-8.01, 1.89, 19.09], [-5.36, 7.56, 19.09], [-5.35, 3.78, 19.09], [-5.34, 1.89, 19.25], [-6.82, 3.86, 20.27], [-9.23, 7.48, 20.28], [-6.58, 7.49, 20.55], [-9.47, 3.86, 20.55], [-8.02, 1.89, 21.69], [-5.34, 1.89, 21.75], [-5.35, 5.68, 21.76], [-8.02, 3.79, 21.76], [-8.03, 7.55, 21.77], [-8.01, 5.67, 21.84], [-9.5, 0.02, 22.85], [-6.51, 3.73, 22.83], [-9.24, 3.77, 23.33], [-6.79, 0.04, 23.34], [-5.36, 5.67, 24.4], [-8.02, 5.68, 24.48], [-8.03, 1.9, 24.54], [-10.49, 0.03, 24.37], [-5.54, 3.76, 24.34], [-10.65, 1.91, 24.46], [-7.01, 3.79, 25.4], [-9.03, 0.03, 25.46], [-5.85, 6.0, 48.62], [-3.3, 6.72, 47.73], [-3.49, 1.83, 46.66], [-4.03, 4.82, 44.79], [-4.99, 0.49, 43.79], [-1.64, 0.64, 42.79], [-5.8, 6.09, 41.0], [-3.23, 6.78, 39.99], [-3.42, 1.9, 38.99], [-4.02, 4.83, 37.2], [-4.99, 0.49, 36.19], [-1.64, 0.64, 35.19], [-5.8, 6.09, 33.39], [-3.23, 6.78, 32.38], [-3.41, 1.9, 31.39], [-3.97, 4.87, 29.55], [-4.93, 0.49, 28.51], [-1.55, 0.71, 27.63], [-9.39, 0.96, 48.62], [-6.84, 1.69, 47.73], [-7.05, 4.35, 46.66], [-7.6, 7.34, 44.79], [-8.56, 3.0, 43.79], [-5.21, 3.16, 42.79], [-9.35, 1.05, 41.0], [-6.78, 1.75, 39.99], [-6.99, 4.42, 38.99], [-7.59, 7.35, 37.2], [-8.56, 3.0, 36.19], [-5.21, 3.16, 35.19], [-9.35, 1.05, 33.39], [-6.78, 1.75, 32.38], [-6.99, 4.41, 31.4], [-7.49, 7.43, 29.6], [-8.49, 3.04, 28.45], [-5.02, 3.18, 27.58], [-2.28, 3.48, 48.62], [-10.41, 4.21, 47.73], [-10.62, 6.87, 46.66], [-0.47, 2.3, 44.79], [-1.45, 5.52, 43.79], [-8.77, 5.68, 42.79], [-2.24, 3.57, 41.0], [-10.34, 4.26, 39.99], [-10.56, 6.94, 38.99], [-0.45, 2.31, 37.2], [-1.45, 5.52, 36.19], [-8.77, 5.68, 35.19], [-2.24, 3.57, 33.39], [-10.34, 4.26, 32.38], [-10.55, 6.94, 31.4], [-0.34, 2.4, 29.55], [-1.44, 5.58, 28.46], [-8.82, 5.72, 27.73]], "relaxed_positions_A": [[-3.68, 3.76, 7.38], [-1.68, 0.02, 7.38], [-10.69, 5.67, 8.28], [-2.69, 5.67, 8.3], [-2.68, 1.89, 8.35], [-0.23, 7.54, 8.47], [-10.48, 3.8, 8.47], [-10.68, 1.89, 8.41], [-1.45, 3.82, 9.48], [-3.92, 7.51, 9.49], [-1.21, 7.5, 9.98], [-4.16, 3.83, 9.98], [-2.67, 1.89, 10.96], [-10.68, 1.89, 11.07], [-10.69, 5.67, 11.09], [-2.68, 3.77, 11.07], [-2.67, 0.01, 11.07], [-2.69, 5.67, 11.16], [-4.12, 0.08, 12.28], [-1.23, 3.7, 12.28], [-3.88, 3.69, 12.55], [-1.47, 0.09, 12.55], [-0.02, 5.67, 13.59], [-2.68, 5.67, 13.75], [-2.67, 1.89, 13.75], [-0.02, 7.56, 13.75], [-0.01, 3.78, 13.75], [-0.01, 1.89, 13.9], [-1.42, 3.89, 15.01], [-3.95, 7.45, 15.01], [-1.28, 7.45, 15.16], [-4.09, 3.89, 15.16], [-2.67, 1.89, 16.27], [-0.01, 1.89, 16.42], [-0.02, 5.67, 16.42], [-2.68, 3.78, 16.42], [-2.69, 7.56, 16.42], [-2.68, 5.67, 16.57], [-4.08, 0.11, 17.68], [-1.27, 3.67, 17.68], [-3.94, 3.67, 17.83], [-1.41, 0.11, 17.83], [-0.02, 5.67, 18.94], [-2.68, 5.67, 19.09], [-2.67, 1.89, 19.09], [-0.02, 7.56, 19.09], [-0.01, 3.78, 19.09], [-0.01, 1.89, 19.25], [-1.48, 3.87, 20.29], [-3.89, 7.47, 20.3], [-1.23, 7.48, 20.58], [-4.13, 3.85, 20.58], [-2.67, 1.89, 21.71], [-0.0, 1.89, 21.77], [-0.01, 5.67, 21.78], [-2.67, 3.79, 21.79], [-2.69, 7.54, 21.79], [-2.68, 5.67, 21.9], [-4.16, 0.05, 22.87], [-1.18, 3.74, 22.87], [-3.89, 3.73, 23.39], [-1.45, 0.03, 23.4], [-10.68, 5.67, 24.46], [-2.67, 5.65, 24.56], [-2.67, 1.89, 24.57], [-5.16, 7.56, 24.37], [-0.2, 3.76, 24.38], [-5.35, 1.87, 24.52], [-1.63, 3.77, 25.48], [-3.72, 7.52, 25.48], [-9.02, 3.76, 7.38], [-7.02, 0.02, 7.38], [-5.35, 5.67, 8.28], [-8.03, 5.67, 8.3], [-8.02, 1.89, 8.35], [-5.57, 7.54, 8.47], [-5.14, 3.8, 8.47], [-5.34, 1.89, 8.41], [-6.79, 3.82, 9.48], [-9.26, 7.51, 9.49], [-6.55, 7.5, 9.98], [-9.5, 3.83, 9.98], [-8.01, 1.89, 10.96], [-5.34, 1.89, 11.07], [-5.35, 5.67, 11.09], [-8.02, 3.77, 11.07], [-8.01, 0.01, 11.07], [-8.03, 5.67, 11.16], [-9.46, 0.08, 12.28], [-6.57, 3.7, 12.28], [-9.22, 3.69, 12.55], [-6.81, 0.09, 12.55], [-5.35, 5.67, 13.59], [-8.02, 5.67, 13.75], [-8.01, 1.89, 13.75], [-5.36, 7.56, 13.75], [-5.35, 3.78, 13.75], [-5.34, 1.89, 13.9], [-6.76, 3.89, 15.01], [-9.29, 7.45, 15.01], [-6.62, 7.45, 15.16], [-9.43, 3.89, 15.16], [-8.01, 1.89, 16.27], [-5.34, 1.89, 16.42], [-5.35, 5.67, 16.42], [-8.02, 3.78, 16.42], [-8.03, 7.56, 16.42], [-8.02, 5.67, 16.57], [-9.42, 0.11, 17.68], [-6.61, 3.67, 17.68], [-9.28, 3.67, 17.83], [-6.75, 0.11, 17.83], [-5.35, 5.67, 18.94], [-8.02, 5.67, 19.09], [-8.01, 1.89, 19.09], [-5.36, 7.56, 19.09], [-5.35, 3.78, 19.09], [-5.34, 1.89, 19.25], [-6.82, 3.86, 20.29], [-9.23, 7.48, 20.3], [-6.57, 7.49, 20.57], [-9.47, 3.85, 20.57], [-8.02, 1.89, 21.71], [-5.34, 1.88, 21.75], [-5.35, 5.67, 21.77], [-8.01, 3.79, 21.77], [-8.03, 7.55, 21.78], [-8.02, 5.67, 21.87], [-9.49, 0.03, 22.88], [-6.52, 3.73, 22.85], [-9.23, 3.76, 23.37], [-6.79, 0.03, 23.37], [-5.36, 5.66, 24.43], [-8.01, 5.67, 24.49], [-8.02, 1.89, 24.54], [-10.48, 0.02, 24.39], [-5.53, 3.76, 24.36], [-10.66, 1.9, 24.49], [-6.99, 3.78, 25.44], [-9.02, 0.02, 25.48], [-5.89, 6.04, 48.62], [-3.34, 6.77, 47.73], [-3.53, 1.87, 46.66], [-4.08, 4.86, 44.78], [-5.04, 0.53, 43.79], [-1.69, 0.68, 42.79], [-5.85, 6.13, 41.0], [-3.28, 6.83, 39.99], [-3.47, 1.94, 38.99], [-4.07, 4.87, 37.19], [-5.04, 0.53, 36.18], [-1.69, 0.68, 35.18], [-5.85, 6.13, 33.39], [-3.28, 6.83, 32.38], [-3.5, 1.97, 31.4], [-4.05, 4.92, 29.58], [-4.97, 0.5, 28.6], [-1.65, 0.69, 27.73], [-9.44, 1.0, 48.62], [-6.89, 1.73, 47.73], [-7.1, 4.39, 46.66], [-7.65, 7.38, 44.78], [-8.61, 3.05, 43.79], [-5.25, 3.2, 42.79], [-9.4, 1.09, 41.0], [-6.82, 1.79, 39.99], [-7.04, 4.46, 38.99], [-7.63, 7.39, 37.19], [-8.61, 3.05, 36.18], [-5.25, 3.2, 35.18], [-9.4, 1.09, 33.39], [-6.82, 1.79, 32.38], [-7.05, 4.49, 31.41], [-7.58, 7.46, 29.66], [-8.53, 3.05, 28.6], [-5.18, 3.23, 27.66], [-2.33, 3.52, 48.62], [-10.46, 4.25, 47.73], [-10.67, 6.91, 46.66], [-0.52, 2.34, 44.78], [-1.5, 5.57, 43.79], [-8.82, 5.72, 42.79], [-2.28, 3.61, 41.0], [-10.39, 4.31, 39.99], [-10.6, 6.98, 38.99], [-0.5, 2.35, 37.19], [-1.5, 5.57, 36.18], [-8.82, 5.72, 35.18], [-2.28, 3.61, 33.39], [-10.39, 4.31, 32.38], [-10.62, 7.01, 31.42], [-0.47, 2.43, 29.59], [-1.42, 5.54, 28.59], [-8.83, 5.74, 27.79]], "largest_force_eV_per_A": 0.031}, "notes_on_the_results": {"warnings": ["LaAlO₃'s bare levels, and so the dipole, are those of its partly filled plane, and may be far from a real surface's. So may the line-up, where the crystals hardly bond."]}, "run_times": ["structure search with the learned potential PET-MAD and D3 (194 atoms): 630 s on 16 vCPUs (AMD EPYC).", "r²SCAN+rVV10 potentials and edges of a bulk crystal in our DFT code, 2 runs (3 to 10 atoms): 4 to 9 s each on 16 vCPUs (AMD EPYC, Intel Xeon).", "HSE06 band edges of a bulk crystal in our DFT code, 2 runs (3 to 10 atoms): 6 to 7 s each on 16 vCPUs (AMD EPYC).", "r²SCAN+rVV10 relaxation of a slab in our DFT code, 7 runs (54 to 194 atoms): 64 to 708 s each on 16 vCPUs (AMD EPYC, Intel Xeon).", "r²SCAN+rVV10 single point of a slab in our DFT code, 7 runs (54 to 194 atoms): 31 to 792 s each on 16 vCPUs (AMD EPYC)."]}